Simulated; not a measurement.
{"reaction": "SiBr4 + GeH4 → SiHBr3 + GeH3Br", "what": "Exchange of ligands in the gas: Br on Si changes places with H on the Ge of GeH4.", "about": "One reaction of two uncharged molecules in the gas. The first is a precursor for atomic layer or chemical vapour deposition, a fragment of one or the product of its earlier exchanges, and the other a co-reactant, etchant, by-product or radical that it may meet. Such reactions run where doses overlap, and are only analogues of those on a surface. The reaction was listed by rule, so the same pair may react faster in another way, and its molecules may never have been made. Each is taken as a monomer, though some, such as BH3 and many of Al's, dimerise. Formulas show which atoms are joined, and no multiple bonds.", "method": {"program": "PySCF 2.15.1, in Gaussian basis sets with density fitting. Elements beyond Kr have scalar-relativistic core potentials, and lighter ones no relativity.", "search": "The learned potential OrbMol-v2 searched each molecule's shapes, conformers and spins. It sought the path from random guesses with the bonds half made, and by drawing the free molecules together, and followed each saddle down on both sides. Isomers of one complex are taken to interconvert freely.", "structures": "The lowest few forms of each molecule and the lowest path's saddles were relaxed in ωB97X-D3(BJ), in def2-TZVP with def2-SVP on C and H. So were that path's intermediates, and the reactants' complex and the deepest one where the potential binds them by over 34 kJ/mol, in one whole spin. That functional also gave the harmonic vibrations (by finite differences), the dipoles, the Mayer bond orders and the Hirshfeld charges, whose free atoms are spherical, spin-restricted Hartree–Fock ones.", "energies": "Single points on those structures in def2-TZVPD, with no counterpoise correction. ωB97M-V is the main method, and each molecule has the spin that is lowest in it. Open shells are unrestricted, and so is a singlet saddle, pair's complex or molecule with a partly filled d shell, where ωB97X-D3(BJ) finds that lower. Those states were tested for stability only in that functional, from which the others start. The d⁰ molecules of Cr, Ru and Os were tested too, unless a doubt says otherwise, but are taken as open shells only where all four functionals prefer that by 8 kJ/mol or more, since exact exchange favours it. Other singlet molecules are restricted and untested. r²SCAN has no exact exchange, and usually puts barriers too low. Spin–orbit coupling is left out, but for the levels of free O, OH and halogen atoms, which are from separate first-order PBE0 runs in our DFT code.", "CCSD(T)": "On restricted Hartree–Fock orbitals with a frozen core, in def2-TZVPP, plus MP2's change on going to def2-QZVPP. It isn't extrapolated to a complete basis. Transition metals' outer s and p shells, and the d shells of Ga to Br and In to I, are correlated in these valence bases with no counterpoise correction, which overbinds their saddles and complexes (by up to 26 kJ/mol, or 39%, in a few tests in MP2).", "thermal_terms": "Ideal gases at 1 bar, of rigid rotors with unscaled harmonic vibrations, each in one conformer. The entropy of modes under about 100 cm⁻¹ is damped by Grimme's formula. All the methods share these terms.", "rates": "Transition-state theory from the free reactants over each saddle, with Eckart's tunnelling. That is in series with their meeting, as hard spheres 5 Å across, and with the products' parting, by detailed balance with such a meeting (or for a single product, with its falling apart at kT/h). They're forward rates, in the limit of high pressure, with any complex in a steady state. An error of 10 kJ/mol changes one eightfold at 300 °C. The shared entropies' error can be tenfold too, and isn't in the spread."}, "known_errors": ["Against measurements on small molecules, ωB97M-V missed three of our five marks. Its reaction enthalpies are off by 7 kJ/mol on average (8%) in 27 cases with no transition metal, which passed, and by 20 (24%) in 14 with one, which missed. Its 16 rates of abstraction are off threefold on average, which passed. Its 12 other rates are off twentyfold, and their changes between like cases by 106%, which missed. The worst are its only two of transition metals: Ti(NMe2)4 with NH3 is ten million times too slow, for no known reason, and Fe(CO)4 with H2, which changes spin, 20,000 times too fast. Its 20 activation energies are off by 7 kJ/mol (42%), which missed. In that order CCSD(T), which lacks that Ti case, is off by 6%, 16%, elevenfold, eightfold and 21%. Four more cases have no calculated rate. Nearly all the rates are of silanes and germanes, and none is of Mo, W, Ru, Rh or Ir, nor of an exchange between centres, a silylation, an addition to an oxo or a transfer of O.", "In 47 random cases with a rate, most of them small, a separate search from other random starts gave one over ten times higher in 1 (2%), by 300,000 times, and over ten times lower in 2.", "DFT refines only the potential's lowest saddle for a stage, unless that fails. "], "molecules": {"SiBr4": {"spin": "singlet", "reacting_bonds": ["Si–Br 2.18 Å, order 1.26"], "charges_e": ["Si +0.25"], "dipole_D": 0.01, "symmetry_number": 12}, "GeH4": {"spin": "singlet", "reacting_bonds": ["Ge–H 1.53 Å, order 0.96"], "charges_e": ["Ge +0.24"], "dipole_D": 0.0, "symmetry_number": 12}, "SiHBr3": {"spin": "singlet", "reacting_bonds": ["Si–H 1.47 Å, order 0.94"], "charges_e": ["Si +0.28"], "dipole_D": 0.7, "symmetry_number": 3}, "GeH3Br": {"spin": "singlet", "reacting_bonds": ["Ge–Br 2.30 Å, order 1.01"], "charges_e": ["Ge +0.30"], "dipole_D": 1.96, "symmetry_number": 3}}, "reaction_enthalpy_at_298_K_kJ_mol": {"ωB97M-V": 6.8, "PW6B95-D3(BJ)": 5.7, "PBE0-D3(BJ)": 6.2, "r²SCAN-D4": 7.4, "CCSD(T)": 7.3, "range": "1.7 kJ/mol, of values near zero", "signs": "agree"}, "of_which_zero_point_kJ_mol": 5.1, "reaction_entropy_at_298_K_J_mol_K": 31.4, "ωB97M-V_reaction_free_energy_at_1_bar_kJ_mol": {"100 °C": -5.2, "200 °C": -8.7, "300 °C": -12.4, "400 °C": -16.0}, "paths": [{"whole_spin": "singlet", "tries": 192, "path": "The lowest found. A lower one may exist.", "stages": [{"saddle_between": "the reactants' complex and the products' complex, by descents in DFT", "imaginary_mode_cm-1": "237i", "enthalpy_over_the_free_reactants_at_298_K_kJ_mol": {"ωB97M-V": 192.5, "PW6B95-D3(BJ)": 177.0, "PBE0-D3(BJ)": 172.1, "r²SCAN-D4": 178.5, "CCSD(T)": 196.2, "range": "24.1 kJ/mol, 13% of their mean size", "signs": "agree"}, "of_which_zero_point_kJ_mol": 5.7, "entropy_at_298_K_J_mol_K": -133.4, "parting": ["Si–Br 2.35 Å, order 0.85", "Ge–H 1.78 Å, order 0.38"], "forming": ["Si–H 1.59 Å, order 0.55", "Ge–Br 2.63 Å, order 0.48"], "other_bonds_between_the_two": ["Si–Ge 3.12 Å, order 0.12"], "charge_on_the_first_reactants_atoms_e": -0.12, "structure_Å": "Br 0.00 0.00 0.00; Si -1.24 -1.83 0.42; Br -2.81 -1.53 -1.11; Br -1.71 -1.13 2.62; Br 0.34 -3.37 0.16; Ge -2.99 -3.43 2.46; H -3.37 -3.11 3.92; H -4.26 -3.42 1.61; H -2.15 -3.03 0.94; H -2.11 -4.68 2.46"}]}], "rates": {"°C": [100, 200, 300, 400], "log10_rate_constant_cm3_per_molecule_and_s": {"ωB97M-V": [-40.4, -34.6, -30.8, -28.1], "PW6B95-D3(BJ)": [-38.2, -32.9, -29.4, -26.9], "PBE0-D3(BJ)": [-37.5, -32.4, -29.0, -26.5], "r²SCAN-D4": [-38.4, -33.1, -29.5, -27.0], "CCSD(T)": [-40.9, -35.0, -31.2, -28.4], "range": [3.4, 2.6, 2.2, 1.9]}, "ωB97M-V_log10_chance_per_collision": [-30.9, -25.1, -21.4, -18.7], "ωB97M-V_limited_at_300_°C_by": "a saddle", "ωB97M-V_tunnelling_factor_at_the_highest_saddle": [1.0, 1.0, 1.0, 1.0]}, "run_times": ["search over shapes, conformers and spins, with the learned potential OrbMol-v2, 4 runs (5 atoms): 10 to 17 s each on 4 vCPUs (AMD EPYC, Intel Xeon).", "ωB97X-D3(BJ) relaxations and vibrations, and single points in four functionals, in PySCF, 2 runs (5 atoms): 151 to 312 s each on 8 vCPUs (AMD EPYC, Intel Xeon).", "ωB97X-D3(BJ) relaxations and vibrations, and single points in four functionals, in PySCF, 2 runs (5 atoms): 24 to 64 s each on 4 vCPUs (AMD EPYC).", "search for a reaction's path, with the learned potential OrbMol-v2, 2 runs (10 atoms): 181 to 340 s each on 16 vCPUs (AMD EPYC).", "ωB97X-D3(BJ) saddle search and vibrations, and single points in four functionals, in PySCF (10 atoms): 2,722 s on 8 vCPUs (AMD EPYC).", "CCSD(T) in a triple-zeta basis, and MP2 in that and a quadruple-zeta one, in PySCF (10 atoms): 2,784 s on 32 vCPUs (AMD EPYC).", "CCSD(T) in a triple-zeta basis, and MP2 in that and a quadruple-zeta one, in PySCF (5 atoms): 351 s on 16 vCPUs (AMD EPYC).", "CCSD(T) in a triple-zeta basis, and MP2 in that and a quadruple-zeta one, in PySCF, 2 runs (5 atoms): 44 to 83 s each on 4 vCPUs (AMD EPYC, Intel Xeon).", "CCSD(T) in a triple-zeta basis, and MP2 in that and a quadruple-zeta one, in PySCF (5 atoms): 291 s on 8 vCPUs (AMD EPYC)."]}